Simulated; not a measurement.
{"reaction": "Ru(cod)(CO)3 + H → Ru(cyclo[CH2CH2CHCHCH2CHCHCH])(CO)3 + H2", "what": "Abstraction in the gas: H takes H from C.", "abbreviations": {"cod": "1,5-cyclooctadiene, C8H12"}, "about": "One reaction of two uncharged molecules in the gas. The first is a precursor for atomic layer or chemical vapour deposition, a fragment of one or the product of its earlier exchanges, and the other a co-reactant, etchant, by-product or radical that it may meet. Such reactions run where doses overlap, and are only analogues of those on a surface. The reaction was listed by rule, so the same pair may react faster in another way, and its molecules may never have been made. Each is taken as a monomer, though some, such as BH3 and many of Al's, dimerise. Formulas show which atoms are joined, and no multiple bonds.", "method": {"program": "PySCF 2.15.1, in Gaussian basis sets with density fitting. Elements beyond Kr have scalar-relativistic core potentials, and lighter ones no relativity.", "search": "The learned potential OrbMol-v2 searched each molecule's shapes, conformers and spins. It sought the path from random guesses with the bonds half made, and by drawing the free molecules together, and followed each saddle down on both sides. Isomers of one complex are taken to interconvert freely.", "structures": "The lowest few forms of each molecule and the lowest path's saddles were relaxed in ωB97X-D3(BJ), in def2-TZVP with def2-SVP on C and H. So were that path's intermediates, and the reactants' complex and the deepest one where the potential binds them by over 34 kJ/mol, in one whole spin. That functional also gave the harmonic vibrations (by finite differences), the dipoles, the Mayer bond orders and the Hirshfeld charges, whose free atoms are spherical, spin-restricted Hartree–Fock ones.", "energies": "Single points on those structures in def2-TZVPD, with no counterpoise correction. ωB97M-V is the main method, and each molecule has the spin that is lowest in it. Open shells are unrestricted, and so is a singlet saddle, pair's complex or molecule with a partly filled d shell, where ωB97X-D3(BJ) finds that lower. Those states were tested for stability only in that functional, from which the others start. The d⁰ molecules of Cr, Ru and Os were tested too, unless a doubt says otherwise, but are taken as open shells only where all four functionals prefer that by 8 kJ/mol or more, since exact exchange favours it. Other singlet molecules are restricted and untested. r²SCAN has no exact exchange, and usually puts barriers too low. Spin–orbit coupling is left out, but for the levels of free O, OH and halogen atoms, which are from separate first-order PBE0 runs in our DFT code.", "thermal_terms": "Ideal gases at 1 bar, of rigid rotors with unscaled harmonic vibrations, each in one conformer. The entropy of modes under about 100 cm⁻¹ is damped by Grimme's formula. All the methods share these terms.", "rates": "Transition-state theory from the free reactants over each saddle, with Eckart's tunnelling. That is in series with their meeting, as hard spheres 5 Å across, and with the products' parting, by detailed balance with such a meeting (or for a single product, with its falling apart at kT/h). They're forward rates, in the limit of high pressure, with any complex in a steady state. An error of 10 kJ/mol changes one eightfold at 300 °C. The shared entropies' error can be tenfold too, and isn't in the spread."}, "known_errors": ["Against measurements on small molecules, ωB97M-V missed three of our five marks. Its reaction enthalpies are off by 7 kJ/mol on average (8%) in 27 cases with no transition metal, which passed, and by 20 (24%) in 14 with one, which missed. Its 16 rates of abstraction are off threefold on average, which passed. Its 12 other rates are off twentyfold, and their changes between like cases by 106%, which missed. The worst are its only two of transition metals: Ti(NMe2)4 with NH3 is ten million times too slow, for no known reason, and Fe(CO)4 with H2, which changes spin, 20,000 times too fast. Its 20 activation energies are off by 7 kJ/mol (42%), which missed. In that order CCSD(T), which lacks that Ti case, is off by 6%, 16%, elevenfold, eightfold and 21%. Four more cases have no calculated rate. Nearly all the rates are of silanes and germanes, and none is of Mo, W, Ru, Rh or Ir, nor of an exchange between centres, a silylation, an addition to an oxo or a transfer of O.", "In 47 random cases with a rate, most of them small, a separate search from other random starts gave one over ten times higher in 1 (2%), by 300,000 times, and over ten times lower in 2.", "DFT refines only the potential's lowest saddle for a stage, unless that fails. "], "molecules": {"Ru(cod)(CO)3": {"spin": "singlet", "reacting_bonds": ["C–H 1.10 Å, order 0.94"], "charges_e": ["Ru +0.27", "C -0.07"], "dipole_D": 3.05, "symmetry_number": 1}, "H": {"spin": "doublet", "dipole_D": 0.0, "symmetry_number": 1}, "Ru(cyclo[CH2CH2CHCHCH2CHCHCH])(CO)3": {"spin": "doublet", "charges_e": ["Ru +0.29"], "dipole_D": 2.58, "symmetry_number": 1}, "H2": {"spin": "singlet", "reacting_bonds": ["H–H 0.76 Å, order 1.00"], "dipole_D": 0.0, "symmetry_number": 2}}, "reaction_enthalpy_at_298_K_kJ_mol": {"ωB97M-V": -78.4, "PW6B95-D3(BJ)": -88.3, "PBE0-D3(BJ)": -72.2, "r²SCAN-D4": -92.1, "range": "19.9 kJ/mol, 24% of their mean size", "signs": "agree"}, "of_which_zero_point_kJ_mol": -10.0, "reaction_entropy_at_298_K_J_mol_K": 25.0, "ωB97M-V_reaction_free_energy_at_1_bar_kJ_mol": {"100 °C": -87.7, "200 °C": -90.3, "300 °C": -93.0, "400 °C": -95.7}, "paths": [{"whole_spin": "doublet", "tries": 176, "path": "The lowest found. A lower one may exist.", "stages": [{"saddle_between": "the reactants' complex and the products' complex, by descents on the potential, whose saddle is like this one", "imaginary_mode_cm-1": "1314i", "enthalpy_over_the_free_reactants_at_298_K_kJ_mol": {"ωB97M-V": 13.5, "PW6B95-D3(BJ)": 1.6, "PBE0-D3(BJ)": -1.8, "r²SCAN-D4": -19.5, "range": "33.0 kJ/mol, 363% of their mean size", "signs": "differ"}, "of_which_zero_point_kJ_mol": -7.1, "entropy_at_298_K_J_mol_K": -95.7, "parting": ["C–H 1.27 Å, order 0.58"], "forming": ["H–H 1.04 Å, order 0.39"], "charge_on_the_first_reactants_atoms_e": 0.05, "spin_on_them": 0.5, "structure_Å": "Ru 0.00 0.00 0.00; C -0.95 -2.04 0.40; H -0.33 -2.79 -0.10; C -1.84 -1.33 -0.40; H -1.82 -1.56 -1.47; C -3.13 -0.70 0.10; H -3.89 -0.78 -0.69; H -3.51 -1.29 0.95; C -2.95 0.76 0.49; H -3.25 1.45 -0.31; H -3.81 1.00 1.39; C -1.61 1.12 1.02; H -1.43 2.20 1.04; C -0.87 0.34 1.97; H -0.19 0.91 2.62; C -1.44 -0.91 2.64; H -1.06 -0.98 3.67; H -2.53 -0.80 2.74; C -1.10 -2.22 1.90; H -1.85 -3.00 2.10; H -0.14 -2.61 2.28; C 0.16 -0.08 -1.92; O 0.26 -0.17 -3.05; C 1.55 -0.96 0.64; O 2.46 -1.51 1.05; C 0.84 1.69 -0.01; O 1.33 2.73 0.01; H -4.52 1.08 2.14"}], "lowest_complexes_found": [{"what": "the reactants' complex", "enthalpy_over_the_free_reactants_at_298_K_kJ_mol": {"ωB97M-V": -107.0, "PW6B95-D3(BJ)": -115.8, "PBE0-D3(BJ)": -102.8, "r²SCAN-D4": -107.3, "range": "13.0 kJ/mol, 12% of their mean size", "signs": "agree"}, "entropy_at_298_K_J_mol_K": -76.1, "parting": ["C–H 1.10 Å, order 0.94"], "forming": ["H–H 2.45 Å, order 0.00"], "other_bonds_between_the_two": ["Ru–H 1.64 Å, order 0.82"], "charge_on_the_first_reactants_atoms_e": 0.11, "spin_on_them": 1.0}]}], "rates": {"°C": [100, 200, 300, 400], "log10_rate_constant_cm3_per_molecule_and_s": {"ωB97M-V": [-12.9, -12.4, -12.1, -11.9], "PW6B95-D3(BJ)": [-11.4, -11.2, -11.1, -11.0], "PBE0-D3(BJ)": [-11.1, -11.0, -10.9, -10.8], "r²SCAN-D4": [-9.0, -9.2, -9.4, -9.5], "range": [3.9, 3.2, 2.7, 2.4]}, "ωB97M-V_log10_chance_per_collision": [-4.2, -3.8, -3.6, -3.3], "ωB97M-V_limited_at_300_°C_by": "a saddle", "ωB97M-V_tunnelling_factor_at_the_highest_saddle": [2.7, 1.9, 1.6, 1.4]}, "run_times": ["search over shapes, conformers and spins, with the learned potential OrbMol-v2, 2 runs (26 to 27 atoms): 126 to 179 s each on 16 vCPUs (AMD EPYC).", "ωB97X-D3(BJ) relaxations and vibrations, and single points in four functionals, in PySCF, 2 runs (26 to 27 atoms): 4,541 to 7,432 s each on 16 vCPUs (AMD EPYC).", "ωB97X-D3(BJ) relaxations and vibrations, and single points in four functionals, in PySCF, 2 runs (1 to 2 atoms): 3 to 8 s each on 4 vCPUs (AMD EPYC).", "search over shapes, conformers and spins, with the learned potential OrbMol-v2 (2 atoms): 12 s on 4 vCPUs (Intel Xeon).", "search for a reaction's path, with the learned potential OrbMol-v2, 2 runs (28 atoms): 1,148 to 1,498 s each on 16 vCPUs (AMD EPYC).", "ωB97X-D3(BJ) saddle search and vibrations, and single points in four functionals, in PySCF (28 atoms): 6,670 s on 16 vCPUs (AMD EPYC).", "ωB97X-D3(BJ) relaxation of a complex, its vibrations, and single points in four functionals, in PySCF (28 atoms): 7,911 s on 16 vCPUs (Intel Xeon)."]}